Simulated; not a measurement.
{"material": "Pnnm CuSe₂(010) on P-3m1 Sm₂O₂S(01-11)", "family": "metals on semiconductors and insulators", "design": {"substrate": "Sm2O2S", "film": "CuSe2", "fit": 1}, "method": "One abrupt interface between two stoichiometric slabs in vacuum, at 0 K, with the film strained to the substrate. Indices are on the axes of each space group's standard setting. Each crystal was relaxed beforehand in r²SCAN+rVV10 in VASP. The learned potential PET-MAD ranked its faces and endings, and with D3 chose the arrangement, and but for magnetic metals and some other magnets set the film's thinning and inner displacements and each slab's far face, which DFT holds as they are. r²SCAN+rVV10 in our DFT code (PAW, 480 eV, dipole correction) relaxed up to 6 Å on each side of the interface, and the same atoms of each slab alone, for up to three pairs of endings. The values are those of the pair with the highest work of separation less the cost of its two cuts, which is the potential's less what the bare slabs gain in DFT. Band edges are those of the unstrained bulk crystals in HSE06, plus any spin–orbit shift from r²SCAN in VASP, lined up by the atoms' potentials in each slab's middle, and followed to the interface along any field there.", "check_against_measurements": {"summary": "The barriers were compared with published measurements on 249 pairs, whatever face was measured and with a pair's two barriers related by its measured gap, and were 0.45 eV off for electrons and 0.53 for holes (root mean square), with the largest misses on wide gaps. Their differences between two substrates under one metal beat predicting none, though for electrons only narrowly without the gaps of over 5 eV, but those between two metals on one substrate didn't: they were 0.44 eV off against 0.38, though 70% of those measured at 0.2 eV or more had the right sign. The works were compared with those of 62 pairs, mostly from liquid drops on ceramics or glass and then raised by 28% (the median by which the solid metals' calculated surface energies exceed their liquids' measured surface tensions), and were 0.76 J/m² too high on average, most of all on nitrides, SiC and diamond, and their differences were worse than predicting none (1.04 against 0.54 J/m²). The dipole is unchecked. Where two metals' barriers were calculated to differ by 0.65 eV or more, the measured difference was typically a third of that, so a ranking of metals is the calculation's, and may not hold in real contacts. The 25 electron barriers that were calculated at 0.6 eV or less, with 1.5 eV or more for holes, were 0.5 eV too low on average. About a fifth of the library was added after this comparison: most of its magnets, ordered alloys and semimetals, every crystal of over 24 atoms, and those with Pr, Nd or a noble gas. Eleven electron barriers with those metals, seven of them Cr's, were then 0.77 eV off, or 0.43 without Cr on BN, which was 2.2 eV too low. Three more were stopped unfinished.", "properties": {"electron barrier": {"bar": "missed, with an error in a change of substrate of 0.63 eV, against a bar of 0.40 and 1.31 for predicting no change", "least_change_taken_as_resolved": "0.65 eV"}, "hole barrier": {"bar": "missed, with an error in a change of substrate of 0.80 eV, against a bar of 0.40 and 1.71 for predicting no change", "least_change_taken_as_resolved": "0.8 eV"}}, "failed": {"a barrier's change between two metals on one substrate": "an error of 0.44 eV, against a bar of 0.40 and 0.38 for predicting no change", "work of separation": "an error in a change of 1.04 J/m², against a bar of 0.45 and 0.54 for predicting no change"}}, "known_limit": "Against measurements of liquid metals on crystals with a gap, this method's works of separation did worse than predicting no change. They are those of ideal, clean faces, and can be many times the measured ones, above all on diamond, SiC and nitrides. Where our DFT code holds a lanthanide's 4f shell in the core, it uses pslibrary's PAW files with an added f projector. That projector was set by agreement with VASP, so a repeat in VASP isn't wholly independent.", "warnings": ["The 4f electrons of Sm are held in the core, as for a trivalent atom, by pslibrary's PAW files with an added f projector that was set by agreement with VASP.", "Nothing tests how far the two crystals would react in time, or whether this interface could be grown. Other faces, endings or oxygen contents can give very different values."], "substrate": {"formula": "Sm2O2S", "space_group": "P-3m1", "lattice_lengths_A": [3.892, 3.892, 6.72], "face": "(01-11)", "cells_in_the_ending": 1, "outer_planes_before_relaxing": "O, SmS at 0.8 Å, Sm at 1.0 Å, O at 1.8 Å", "on_the_relaxed_bare_face": "each element's outermost atom lies at a depth of 0.0 Å for O, 0.6 Å for Sm and 0.6 Å for S", "hse06_gap_eV": 3.93, "r2scan_rvv10_gap_without_spin_orbit_coupling_eV": 3.23, "spin_orbit_coupling_included": true, "bare_ionisation_energy_eV": 5.82, "bare_electron_affinity_eV": 1.89}, "film": {"formula": "CuSe2", "space_group": "Pnnm", "lattice_lengths_A": [5.006, 6.195, 3.737], "face": "(010)", "cells_in_the_ending": 1, "outer_planes_before_relaxing": "Se, Cu at 0.7 Å, Se at 1.4 Å", "on_the_relaxed_bare_face": "each element's outermost atom lies at a depth of 0.0 Å for Se and 0.9 Å for Cu", "note": "The lattice lengths are the unstrained crystal's, and the bare levels the strained film's.", "bare_work_function_eV": 5.24}, "fit": "3 cells of CuSe₂(010) on 2 of Sm₂O₂S(01-11), with [001] along [2-1-10], in 58.5 Å² and 96 atoms; the film is strained by +4.1% and +0.1% in the plane and −2.4% along its normal", "values": {"electron_barrier_eV": 3.15, "hole_barrier_eV": 0.78, "work_of_separation_J_per_m2": 0.46, "shortest_distance_across_A": 2.73, "interface_dipole_eV": 0.2}, "standard_errors": {}, "definitions": {"electron_barrier_eV": "The substrate's conduction edge less the Fermi level.", "hole_barrier_eV": "The Fermi level less the substrate's valence edge.", "work_of_separation_J_per_m2": "The energy to part the interface into two relaxed slabs, with the film still strained.", "shortest_distance_across_A": "The shortest distance between an atom of the substrate and one of the film.", "interface_dipole_eV": "How far joining raises the film's levels against the substrate's, from where a common vacuum level puts them."}, "search": ["the learned potential PET-MAD, with D3's dispersion, relaxed 32 placings, and has a work of separation of 0.58 J/m² for this one", "Sm₂O₂S ends, before relaxing and in one cell of its face, in O, SmS at 0.8 Å, Sm at 1.0 Å, O at 1.8 Å", "CuSe₂ ends, before relaxing and in one cell of its face, in Se, Cu at 0.7 Å, Se at 1.4 Å", "the potential has no spin, and was given Y in place of Sm"], "other_endings": [], "bonding": "shortest distance across 2.73 Å (Se–O, the film's atom first); contacts within 1.17 times their covalent radii and 0.7 Å of both atoms' shortest: Se–Sm 8.5 per nm² at 3.21–3.69 Å, Cu–Sm 1.7 per nm² at 3.79 Å", "structure": {"cell_A": [[3.892, 0.0, 0.0], [0.0, 15.036, 0.0], [0.0, 0.0, 43.2]], "symbols": "O Sm S Sm O O Sm S Sm O O Sm S Sm O O Sm S Sm O O Sm S Sm O O Sm S Sm O O Sm S Sm O O Sm S Sm O O Sm S Sm O O Sm S Sm O O Sm S Sm O O Sm S Sm O Se Cu Se Se Cu Se Se Cu Se Se Cu Se Se Cu Se Se Cu Se Se Cu Se Se Cu Se Se Cu Se Se Cu Se Se Cu Se Se Cu Se", "substrate_atoms": 60, "positions_from_the_learned_potential_A": [[3.89, 3.27, 7.29], [1.94, 2.3, 7.83], [0.0, 14.96, 7.83], [3.89, 5.28, 8.22], [1.95, 4.32, 8.9], [1.95, 1.73, 9.99], [3.89, 0.71, 10.64], [3.89, 6.01, 10.87], [1.95, 3.78, 11.04], [0.0, 2.79, 11.69], [3.89, 0.25, 12.84], [0.0, 6.73, 13.58], [1.95, 4.53, 13.73], [3.89, 2.34, 13.89], [1.95, 1.3, 14.62], [3.89, 6.26, 15.85], [1.95, 5.21, 16.59], [3.89, 3.02, 16.75], [1.95, 0.83, 16.9], [1.95, 7.3, 17.64], [1.95, 4.75, 18.77], [3.89, 3.77, 19.46], [1.95, 1.55, 19.61], [1.95, 6.83, 19.83], [0.0, 5.84, 20.45], [0.0, 3.23, 21.57], [1.95, 2.34, 22.31], [0.01, 0.13, 22.57], [0.0, 5.31, 22.66], [1.95, 4.4, 23.0], [1.95, 10.79, 7.29], [3.89, 9.81, 7.83], [1.95, 7.44, 7.83], [1.95, 12.8, 8.22], [3.89, 11.84, 8.9], [0.0, 9.25, 9.99], [1.95, 8.23, 10.64], [1.94, 13.53, 10.87], [0.0, 11.3, 11.04], [1.95, 10.31, 11.69], [1.95, 7.77, 12.84], [1.95, 14.24, 13.58], [0.0, 12.05, 13.73], [1.95, 9.86, 13.89], [0.0, 8.82, 14.62], [1.95, 13.78, 15.85], [0.0, 12.73, 16.59], [1.95, 10.54, 16.75], [3.89, 8.35, 16.9], [0.0, 14.82, 17.64], [0.0, 12.28, 18.78], [1.95, 11.28, 19.47], [3.89, 9.08, 19.61], [0.0, 14.38, 19.84], [1.95, 13.34, 20.49], [1.95, 10.76, 21.62], [3.89, 9.81, 22.32], [1.94, 7.62, 22.56], [1.95, 12.82, 22.67], [0.0, 11.85, 23.17], [1.94, 5.86, 35.91], [3.89, 4.54, 35.02], [1.94, 2.86, 34.67], [3.89, 5.48, 32.78], [1.94, 2.01, 32.18], [3.89, 3.56, 31.45], [1.94, 6.07, 29.64], [3.88, 4.5, 29.17], [1.94, 3.06, 28.42], [3.89, 5.54, 25.8], [1.93, 1.99, 26.21], [3.87, 3.11, 25.22], [1.94, 10.87, 35.91], [3.89, 9.55, 35.02], [1.94, 7.87, 34.67], [3.89, 10.5, 32.78], [1.94, 7.02, 32.18], [3.89, 8.57, 31.45], [1.94, 11.05, 29.82], [3.89, 9.48, 29.04], [1.94, 7.96, 28.29], [3.89, 10.51, 26.7], [1.94, 7.16, 25.72], [0.0, 8.67, 25.22], [1.94, 0.85, 35.91], [3.89, 14.56, 35.02], [1.94, 12.88, 34.67], [3.89, 0.47, 32.78], [1.94, 12.04, 32.18], [3.89, 13.58, 31.45], [1.94, 1.13, 29.79], [3.88, 14.57, 29.13], [1.93, 13.02, 28.54], [3.88, 0.38, 26.73], [1.93, 12.1, 26.32], [3.87, 13.44, 25.43]], "relaxed_positions_A": [[3.89, 3.27, 7.29], [1.94, 2.3, 7.83], [0.0, 14.96, 7.83], [3.89, 5.28, 8.22], [1.95, 4.32, 8.9], [1.95, 1.73, 9.99], [3.89, 0.71, 10.64], [3.89, 6.01, 10.87], [1.95, 3.78, 11.04], [0.0, 2.79, 11.69], [3.89, 0.25, 12.84], [0.0, 6.73, 13.58], [1.95, 4.53, 13.73], [3.89, 2.34, 13.89], [1.95, 1.3, 14.62], [3.89, 6.26, 15.85], [1.95, 5.21, 16.59], [3.89, 3.02, 16.75], [1.95, 0.83, 16.9], [1.95, 7.3, 17.64], [1.95, 4.75, 18.85], [3.89, 3.71, 19.56], [1.95, 1.51, 19.75], [1.95, 6.83, 19.93], [-0.0, 5.81, 20.63], [-0.0, 3.18, 21.77], [1.95, 2.24, 22.54], [0.0, 0.04, 22.84], [-0.0, 5.28, 22.89], [1.94, 4.3, 23.36], [1.95, 10.79, 7.29], [3.89, 9.81, 7.83], [1.95, 7.44, 7.83], [1.95, 12.8, 8.22], [3.89, 11.84, 8.9], [0.0, 9.25, 9.99], [1.95, 8.23, 10.64], [1.94, 13.53, 10.87], [0.0, 11.3, 11.04], [1.95, 10.31, 11.69], [1.95, 7.77, 12.84], [1.95, 14.24, 13.58], [0.0, 12.05, 13.73], [1.95, 9.86, 13.89], [0.0, 8.82, 14.62], [1.95, 13.78, 15.85], [0.0, 12.73, 16.59], [1.95, 10.54, 16.75], [3.89, 8.35, 16.9], [0.0, 14.82, 17.64], [-0.0, 12.28, 18.86], [1.95, 11.23, 19.57], [3.89, 9.04, 19.75], [-0.0, 14.36, 19.94], [1.95, 13.31, 20.67], [1.95, 10.73, 21.81], [3.89, 9.72, 22.54], [1.95, 7.55, 22.84], [1.95, 12.79, 22.9], [-0.0, 11.75, 23.53], [1.94, 5.8, 36.26], [3.89, 4.48, 35.37], [1.94, 2.8, 35.03], [3.88, 5.43, 33.14], [1.94, 1.96, 32.53], [3.89, 3.5, 31.81], [1.94, 5.99, 29.94], [3.89, 4.44, 29.51], [1.94, 3.0, 28.76], [3.89, 5.48, 26.17], [1.94, 1.93, 26.54], [3.89, 3.08, 25.56], [1.94, 10.82, 36.26], [3.89, 9.49, 35.37], [1.94, 7.82, 35.03], [3.88, 10.44, 33.14], [1.94, 6.97, 32.53], [3.89, 8.52, 31.81], [1.94, 10.99, 30.13], [3.89, 9.44, 29.39], [1.94, 7.91, 28.63], [3.89, 10.44, 26.98], [1.94, 7.06, 26.02], [-0.0, 8.56, 25.54], [1.94, 0.79, 36.26], [3.89, 14.5, 35.37], [1.94, 12.83, 35.03], [3.88, 0.42, 33.14], [1.94, 11.98, 32.53], [3.89, 13.53, 31.81], [1.94, 1.06, 30.11], [3.89, 14.54, 29.47], [1.94, 12.95, 28.86], [3.89, 0.33, 27.0], [1.94, 12.0, 26.61], [3.89, 13.39, 25.71]], "largest_force_eV_per_A": 0.031}, "run_times": ["structure search with the learned potential PET-MAD and D3 (96 atoms): 130 s on 16 vCPUs (AMD EPYC).", "r²SCAN+rVV10 potentials and edges of a bulk crystal in our DFT code (5 atoms): 7 s on 16 vCPUs (AMD EPYC).", "HSE06 band edges of a bulk crystal in our DFT code (5 atoms): 22 s on 16 vCPUs (AMD EPYC).", "r²SCAN+rVV10 relaxation of a slab in our DFT code, 3 runs (36 to 96 atoms): 43 to 743 s each on 16 vCPUs (AMD EPYC, Intel Xeon).", "r²SCAN+rVV10 single point of a slab in our DFT code, 3 runs (36 to 96 atoms): 29 to 380 s each on 16 vCPUs (AMD EPYC, Intel Xeon)."]}